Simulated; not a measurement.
{"material": "Fm-3m LuS(100) on P6₃/mmc CaIn₂P₂(10-10)", "family": "metals on semiconductors and insulators", "design": {"substrate": "CaIn2P2", "film": "LuS", "fit": 1}, "method": "One abrupt interface between two stoichiometric slabs in vacuum, at 0 K, with the film strained to the substrate. Indices are on the axes of each space group's standard setting. Each crystal was relaxed beforehand in r²SCAN+rVV10 in VASP. The learned potential PET-MAD ranked its faces and endings, and with D3 chose the arrangement, and but for magnetic metals and some other magnets set the film's thinning and inner displacements and each slab's far face, which DFT holds as they are. r²SCAN+rVV10 in our DFT code (PAW, 480 eV, dipole correction) relaxed up to 6 Å on each side of the interface, and the same atoms of each slab alone, for up to three pairs of endings. The values are those of the pair with the highest work of separation less the cost of its two cuts, which is the potential's less what the bare slabs gain in DFT. Band edges are those of the unstrained bulk crystals in HSE06, plus any spin–orbit shift from r²SCAN in VASP, lined up by the atoms' potentials in each slab's middle, and followed to the interface along any field there.", "check_against_measurements": {"summary": "The barriers were compared with published measurements on 249 pairs, whatever face was measured and with a pair's two barriers related by its measured gap, and were 0.45 eV off for electrons and 0.53 for holes (root mean square), with the largest misses on wide gaps. Their differences between two substrates under one metal beat predicting none, though for electrons only narrowly without the gaps of over 5 eV, but those between two metals on one substrate didn't: they were 0.44 eV off against 0.38, though 70% of those measured at 0.2 eV or more had the right sign. The works were compared with those of 62 pairs, mostly from liquid drops on ceramics or glass and then raised by 28% (the median by which the solid metals' calculated surface energies exceed their liquids' measured surface tensions), and were 0.76 J/m² too high on average, most of all on nitrides, SiC and diamond, and their differences were worse than predicting none (1.04 against 0.54 J/m²). The dipole is unchecked. Where two metals' barriers were calculated to differ by 0.65 eV or more, the measured difference was typically a third of that, so a ranking of metals is the calculation's, and may not hold in real contacts. The 25 electron barriers that were calculated at 0.6 eV or less, with 1.5 eV or more for holes, were 0.5 eV too low on average. About a fifth of the library was added after this comparison: most of its magnets, ordered alloys and semimetals, every crystal of over 24 atoms, and those with Pr, Nd or a noble gas. Eleven electron barriers with those metals, seven of them Cr's, were then 0.77 eV off, or 0.43 without Cr on BN, which was 2.2 eV too low. Three more were stopped unfinished.", "properties": {"electron barrier": {"bar": "missed, with an error in a change of substrate of 0.63 eV, against a bar of 0.40 and 1.31 for predicting no change", "least_change_taken_as_resolved": "0.65 eV"}, "hole barrier": {"bar": "missed, with an error in a change of substrate of 0.80 eV, against a bar of 0.40 and 1.71 for predicting no change", "least_change_taken_as_resolved": "0.8 eV"}}, "failed": {"a barrier's change between two metals on one substrate": "an error of 0.44 eV, against a bar of 0.40 and 0.38 for predicting no change", "work of separation": "an error in a change of 1.04 J/m², against a bar of 0.45 and 0.54 for predicting no change"}}, "known_limit": "Against measurements of liquid metals on crystals with a gap, this method's works of separation did worse than predicting no change. They are those of ideal, clean faces, and can be many times the measured ones, above all on diamond, SiC and nitrides. Where our DFT code holds a lanthanide's 4f shell in the core, it uses pslibrary's PAW files with an added f projector. That projector was set by agreement with VASP, so a repeat in VASP isn't wholly independent.", "warnings": ["The 4f electrons of Lu are held in the core, as for a trivalent atom, by pslibrary's PAW files with an added f projector that was set by agreement with VASP.", "Nothing tests how far the two crystals would react in time, or whether this interface could be grown. Other faces, endings or oxygen contents can give very different values."], "caution": "Some of these results are doubtful; see the notes after them.", "substrate": {"formula": "CaIn2P2", "space_group": "P6_3/mmc", "lattice_lengths_A": [4.036, 4.036, 17.422], "face": "(10-10)", "cells_in_the_ending": 1, "outer_planes_before_relaxing": "In₂, P₂ at 1.2 Å, Ca₂ at 2.3 Å", "on_the_relaxed_bare_face": "each element's outermost atom lies at a depth of 0.0 Å for In, 0.5 Å for P and 1.9 Å for Ca", "hse06_gap_eV": 1.14, "r2scan_rvv10_gap_without_spin_orbit_coupling_eV": 0.86, "spin_orbit_coupling_included": true, "bare_ionisation_energy_eV": 3.3, "bare_electron_affinity_eV": 2.16}, "film": {"formula": "LuS", "space_group": "Fm-3m", "lattice_lengths_A": [5.339, 5.339, 5.339], "face": "(100)", "cells_in_the_ending": 1, "outer_planes_before_relaxing": "LuS, LuS at 2.7 Å", "on_the_relaxed_bare_face": "each element's outermost atom lies at a depth of 0.0 Å for S and 0.4 Å for Lu", "note": "The lattice lengths are the unstrained crystal's, and the bare levels the strained film's.", "bare_work_function_eV": 2.43}, "fit": "10 cells of LuS(100) on 2 of CaIn₂P₂(10-10), with [01-3] along [1-210], in 140.6 Å² and 240 atoms; the film is strained by +3.2% and −4.4% in the plane and +0.3% along its normal", "values": {"electron_barrier_eV": 1.38, "hole_barrier_eV": -0.23, "work_of_separation_J_per_m2": 0.66, "shortest_distance_across_A": 2.71, "interface_dipole_eV": -1.1}, "standard_errors": {"electron_barrier_eV": 0.23, "hole_barrier_eV": 0.23, "interface_dipole_eV": 0.23}, "definitions": {"electron_barrier_eV": "The substrate's conduction edge less the Fermi level.", "hole_barrier_eV": "The Fermi level less the substrate's valence edge.", "work_of_separation_J_per_m2": "The energy to part the interface into two relaxed slabs, with the film still strained.", "shortest_distance_across_A": "The shortest distance between an atom of the substrate and one of the film.", "interface_dipole_eV": "How far joining raises the film's levels against the substrate's, from where a common vacuum level puts them.", "standard_errors": "Rough allowances for tied endings, a field in a slab, charge in r²SCAN's bands or a semimetal's gap on the k-mesh. They aren't statistical, and leave out the method's own error."}, "search": ["the learned potential PET-MAD, with D3's dispersion, relaxed 32 placings, and has a work of separation of 0.59 J/m² for this one", "CaIn₂P₂ ends, before relaxing and in one cell of its face, in In₂, P₂ at 1.2 Å, Ca₂ at 2.3 Å", "LuS ends, before relaxing and in one cell of its face, in LuS, LuS at 2.7 Å"], "other_endings": [], "bonding": "shortest distance across 2.71 Å (Lu–P, the film's atom first); contacts within 1.17 times their covalent radii and 0.7 Å of both atoms' shortest: Lu–P 2.8 per nm² at 2.71–3.03 Å, Lu–In 2.8 per nm² at 2.94–3.27 Å", "structure": {"cell_A": [[8.071, 0.0, 0.0], [0.0, 17.422, 0.0], [0.0, 0.0, 51.84]], "symbols": "In In P P Ca Ca In In P P In In P P Ca Ca In In P P In In P P Ca Ca In In P P In In P P Ca Ca In In P P In In P P Ca Ca In In P P In In P P Ca Ca In In P P In In P P Ca Ca P P In In In In P P Ca Ca In In P P In In P P Ca Ca In In P P In In P P Ca Ca In In P P In In P P Ca Ca In In P P In In P P Ca Ca In In P P In In P P Ca Ca In In P P In In P P Ca Ca P P In In Lu S Lu S Lu S Lu S Lu S Lu S Lu S Lu S Lu S Lu S Lu S Lu S Lu S Lu S Lu S Lu S Lu S Lu S Lu S Lu S Lu S Lu S Lu S Lu S Lu S Lu S Lu S Lu S Lu S Lu S Lu S Lu S Lu S Lu S Lu S Lu S Lu S Lu S Lu S Lu S Lu S Lu S Lu S Lu S Lu S Lu S Lu S Lu S Lu S Lu S", "substrate_atoms": 140, "positions_from_the_learned_potential_A": [[4.04, 14.46, 6.68], [4.03, 11.68, 6.7], [2.02, 10.34, 7.38], [2.02, 15.81, 7.37], [4.03, 0.17, 8.72], [4.03, 8.54, 8.72], [2.02, 14.47, 9.76], [2.02, 11.67, 9.77], [2.02, 6.94, 9.74], [2.01, 1.78, 9.74], [8.07, 2.98, 10.83], [8.07, 5.74, 10.83], [8.07, 10.52, 10.91], [8.07, 15.62, 10.91], [2.02, 0.08, 12.08], [2.02, 8.63, 12.07], [4.04, 14.46, 13.25], [4.04, 11.68, 13.25], [4.04, 6.92, 13.25], [4.04, 1.79, 13.25], [2.02, 2.97, 14.42], [2.02, 5.75, 14.42], [2.02, 10.5, 14.42], [2.02, 15.63, 14.42], [4.04, 0.0, 15.58], [4.04, 8.71, 15.58], [2.02, 14.46, 16.75], [2.02, 11.68, 16.75], [2.02, 6.92, 16.75], [2.02, 1.79, 16.75], [0.0, 2.97, 17.91], [0.0, 5.75, 17.91], [0.0, 10.5, 17.91], [0.0, 15.63, 17.91], [2.02, 0.0, 19.08], [2.02, 8.71, 19.08], [4.04, 14.46, 20.24], [4.04, 11.68, 20.24], [4.04, 6.92, 20.24], [4.04, 1.79, 20.24], [2.02, 2.97, 21.41], [2.02, 5.75, 21.41], [2.02, 10.5, 21.41], [2.02, 15.63, 21.41], [4.04, 0.0, 22.57], [4.04, 8.71, 22.57], [2.02, 14.46, 23.74], [2.02, 11.68, 23.74], [2.02, 6.92, 23.74], [2.02, 1.79, 23.74], [0.0, 2.97, 24.9], [0.0, 5.75, 24.9], [0.0, 10.5, 24.9], [0.0, 15.63, 24.9], [2.01, 17.33, 26.08], [2.02, 8.83, 26.06], [4.04, 14.42, 27.3], [4.04, 11.67, 27.35], [3.96, 6.95, 27.22], [4.01, 1.77, 27.2], [2.04, 2.91, 28.47], [1.99, 5.73, 28.41], [2.03, 10.47, 28.45], [2.02, 15.61, 28.41], [8.07, 17.15, 29.53], [0.0, 8.85, 29.47], [1.9, 6.96, 30.95], [2.28, 1.58, 30.78], [0.0, 2.41, 31.69], [7.89, 5.29, 31.2], [8.07, 14.46, 6.68], [8.07, 11.68, 6.7], [6.05, 10.34, 7.38], [6.05, 15.81, 7.37], [8.07, 0.17, 8.72], [8.07, 8.54, 8.72], [6.05, 14.47, 9.76], [6.05, 11.67, 9.77], [6.05, 6.94, 9.74], [6.05, 1.78, 9.74], [4.03, 2.98, 10.83], [4.03, 5.74, 10.83], [4.03, 10.52, 10.91], [4.03, 15.62, 10.91], [6.05, 0.08, 12.08], [6.05, 8.63, 12.07], [8.07, 14.46, 13.25], [8.07, 11.68, 13.25], [8.07, 6.92, 13.25], [8.07, 1.79, 13.25], [6.05, 2.97, 14.42], [6.05, 5.75, 14.42], [6.05, 10.5, 14.42], [6.05, 15.63, 14.42], [8.07, 0.0, 15.58], [8.07, 8.71, 15.58], [6.05, 14.46, 16.75], [6.05, 11.68, 16.75], [6.05, 6.92, 16.75], [6.05, 1.79, 16.75], [4.04, 2.97, 17.91], [4.04, 5.75, 17.91], [4.04, 10.5, 17.91], [4.04, 15.63, 17.91], [6.05, 0.0, 19.08], [6.05, 8.71, 19.08], [8.07, 14.46, 20.24], [8.07, 11.68, 20.24], [8.07, 6.92, 20.24], [8.07, 1.79, 20.24], [6.05, 2.97, 21.41], [6.05, 5.75, 21.41], [6.05, 10.5, 21.41], [6.05, 15.63, 21.41], [8.07, 0.0, 22.57], [8.07, 8.71, 22.57], [6.05, 14.46, 23.74], [6.05, 11.68, 23.74], [6.05, 6.92, 23.74], [6.05, 1.79, 23.74], [4.04, 2.97, 24.9], [4.04, 5.75, 24.9], [4.04, 10.5, 24.9], [4.04, 15.63, 24.9], [6.06, 17.34, 26.09], [6.05, 8.81, 26.07], [0.03, 14.41, 27.3], [0.01, 11.65, 27.35], [0.07, 6.98, 27.19], [8.05, 1.8, 27.32], [6.01, 3.12, 28.16], [6.07, 5.88, 28.25], [6.05, 10.46, 28.44], [6.08, 15.58, 28.38], [4.09, 17.15, 29.46], [4.04, 8.79, 29.43], [6.1, 7.07, 30.63], [5.97, 0.78, 31.53], [4.79, 3.07, 30.75], [4.12, 5.76, 31.58], [5.05, 5.23, 44.82], [7.47, 6.1, 45.16], [7.47, 6.1, 42.33], [5.05, 5.23, 42.26], [5.05, 5.23, 39.62], [7.47, 6.1, 39.62], [7.47, 6.11, 36.95], [5.03, 5.26, 36.96], [5.03, 5.22, 34.34], [7.48, 6.16, 34.23], [6.66, 8.71, 44.82], [1.01, 9.59, 45.16], [1.01, 9.59, 42.33], [6.66, 8.72, 42.26], [6.66, 8.72, 39.62], [1.01, 9.59, 39.62], [1.02, 9.62, 36.89], [6.68, 8.73, 36.95], [6.67, 8.78, 34.36], [1.05, 9.57, 34.07], [1.82, 6.97, 44.82], [4.24, 7.84, 45.16], [4.24, 7.85, 42.33], [1.82, 6.98, 42.26], [1.82, 6.97, 39.62], [4.24, 7.85, 39.62], [4.25, 7.88, 36.95], [1.83, 6.98, 36.82], [1.91, 6.89, 33.76], [4.25, 7.92, 34.25], [5.05, 13.94, 44.82], [7.47, 14.81, 45.16], [7.47, 14.82, 42.33], [5.05, 13.94, 42.26], [5.05, 13.94, 39.62], [7.47, 14.81, 39.62], [7.47, 14.79, 36.9], [5.05, 13.94, 36.98], [5.06, 13.91, 34.41], [7.47, 14.84, 34.05], [0.21, 12.2, 44.82], [2.63, 13.07, 45.16], [2.62, 13.07, 42.33], [0.2, 12.2, 42.26], [0.2, 12.2, 39.62], [2.63, 13.07, 39.62], [2.63, 13.07, 36.89], [0.21, 12.2, 36.98], [0.22, 12.21, 34.41], [2.64, 13.07, 34.04], [3.43, 10.46, 44.82], [5.86, 11.33, 45.16], [5.85, 11.33, 42.33], [3.43, 10.46, 42.26], [3.43, 10.46, 39.62], [5.85, 11.33, 39.62], [5.86, 11.35, 36.89], [3.44, 10.47, 36.99], [3.44, 10.52, 34.44], [5.87, 11.34, 34.05], [6.66, 0.0, 44.82], [1.01, 0.88, 45.16], [1.01, 0.88, 42.33], [6.66, 0.01, 42.26], [6.66, 0.01, 39.62], [1.01, 0.88, 39.62], [1.02, 0.86, 36.97], [6.65, 0.0, 36.86], [6.68, 0.09, 34.04], [1.14, 0.84, 34.31], [1.82, 15.68, 44.82], [4.24, 16.56, 45.16], [4.24, 16.56, 42.33], [1.82, 15.69, 42.26], [1.82, 15.69, 39.62], [4.24, 16.56, 39.62], [4.24, 16.54, 36.93], [1.81, 15.68, 36.99], [1.83, 15.62, 34.43], [4.24, 16.54, 34.16], [0.21, 3.49, 44.82], [2.63, 4.36, 45.16], [2.62, 4.36, 42.33], [0.2, 3.49, 42.26], [0.2, 3.49, 39.62], [2.63, 4.36, 39.62], [2.62, 4.35, 36.95], [0.2, 3.48, 36.99], [0.15, 3.55, 34.39], [2.61, 4.23, 34.25], [3.43, 1.75, 44.82], [5.86, 2.62, 45.16], [5.85, 2.62, 42.33], [3.43, 1.75, 42.26], [3.43, 1.75, 39.62], [5.85, 2.62, 39.62], [5.84, 2.63, 37.01], [3.43, 1.73, 36.92], [3.5, 1.66, 33.25], [5.75, 2.63, 34.39]], "relaxed_positions_A": [[4.04, 14.46, 6.68], [4.03, 11.68, 6.7], [2.02, 10.34, 7.38], [2.02, 15.81, 7.37], [4.03, 0.17, 8.72], [4.03, 8.54, 8.72], [2.02, 14.47, 9.76], [2.02, 11.67, 9.77], [2.02, 6.94, 9.74], [2.01, 1.78, 9.74], [8.07, 2.98, 10.83], [8.07, 5.74, 10.83], [8.07, 10.52, 10.91], [8.07, 15.62, 10.91], [2.02, 0.08, 12.08], [2.02, 8.63, 12.07], [4.04, 14.46, 13.25], [4.04, 11.68, 13.25], [4.04, 6.92, 13.25], [4.04, 1.79, 13.25], [2.02, 2.97, 14.42], [2.02, 5.75, 14.42], [2.02, 10.5, 14.42], [2.02, 15.63, 14.42], [4.04, 0.0, 15.58], [4.04, 8.71, 15.58], [2.02, 14.46, 16.75], [2.02, 11.68, 16.75], [2.02, 6.92, 16.75], [2.02, 1.79, 16.75], [0.0, 2.97, 17.91], [0.0, 5.75, 17.91], [0.0, 10.5, 17.91], [0.0, 15.63, 17.91], [2.02, 0.0, 19.08], [2.02, 8.71, 19.08], [4.04, 14.46, 20.24], [4.04, 11.68, 20.24], [4.04, 6.92, 20.24], [4.04, 1.79, 20.24], [2.02, 2.97, 21.41], [2.02, 5.75, 21.41], [2.02, 10.5, 21.41], [2.02, 15.63, 21.41], [4.04, 0.0, 22.57], [4.04, 8.71, 22.57], [2.02, 14.46, 23.74], [2.02, 11.68, 23.74], [2.02, 6.92, 23.74], [2.02, 1.79, 23.74], [0.0, 2.97, 24.9], [0.0, 5.75, 24.9], [0.0, 10.5, 24.9], [0.0, 15.63, 24.9], [2.01, 17.34, 26.08], [2.03, 8.86, 26.07], [4.03, 14.45, 27.3], [4.05, 11.66, 27.34], [3.99, 6.98, 27.22], [4.04, 1.78, 27.21], [2.05, 2.89, 28.45], [2.05, 5.72, 28.39], [2.05, 10.51, 28.49], [2.01, 15.62, 28.44], [8.05, 17.22, 29.5], [0.03, 8.87, 29.46], [1.91, 6.95, 30.96], [2.22, 1.61, 30.8], [-0.06, 2.52, 31.69], [7.91, 5.25, 30.85], [8.07, 14.46, 6.68], [8.07, 11.68, 6.7], [6.05, 10.34, 7.38], [6.05, 15.81, 7.37], [8.07, 0.17, 8.72], [8.07, 8.54, 8.72], [6.05, 14.47, 9.76], [6.05, 11.67, 9.77], [6.05, 6.94, 9.74], [6.05, 1.78, 9.74], [4.03, 2.98, 10.83], [4.03, 5.74, 10.83], [4.03, 10.52, 10.91], [4.03, 15.62, 10.91], [6.05, 0.08, 12.08], [6.05, 8.63, 12.07], [8.07, 14.46, 13.25], [8.07, 11.68, 13.25], [8.07, 6.92, 13.25], [8.07, 1.79, 13.25], [6.05, 2.97, 14.42], [6.05, 5.75, 14.42], [6.05, 10.5, 14.42], [6.05, 15.63, 14.42], [8.07, 0.0, 15.58], [8.07, 8.71, 15.58], [6.05, 14.46, 16.75], [6.05, 11.68, 16.75], [6.05, 6.92, 16.75], [6.05, 1.79, 16.75], [4.04, 2.97, 17.91], [4.04, 5.75, 17.91], [4.04, 10.5, 17.91], [4.04, 15.63, 17.91], [6.05, 0.0, 19.08], [6.05, 8.71, 19.08], [8.07, 14.46, 20.24], [8.07, 11.68, 20.24], [8.07, 6.92, 20.24], [8.07, 1.79, 20.24], [6.05, 2.97, 21.41], [6.05, 5.75, 21.41], [6.05, 10.5, 21.41], [6.05, 15.63, 21.41], [8.07, 0.0, 22.57], [8.07, 8.71, 22.57], [6.05, 14.46, 23.74], [6.05, 11.68, 23.74], [6.05, 6.92, 23.74], [6.05, 1.79, 23.74], [4.04, 2.97, 24.9], [4.04, 5.75, 24.9], [4.04, 10.5, 24.9], [4.04, 15.63, 24.9], [6.06, 17.33, 26.09], [6.07, 8.82, 26.07], [0.02, 14.44, 27.3], [0.02, 11.65, 27.34], [0.11, 7.0, 27.21], [8.05, 1.82, 27.33], [6.02, 3.17, 28.17], [6.09, 5.95, 28.25], [6.06, 10.49, 28.45], [6.07, 15.59, 28.41], [4.08, 17.2, 29.44], [4.06, 8.81, 29.45], [6.15, 7.15, 30.73], [5.93, 0.8, 31.56], [4.78, 3.07, 30.75], [4.16, 5.78, 31.57], [5.03, 5.2, 44.82], [7.46, 6.07, 45.16], [7.45, 6.07, 42.33], [5.03, 5.2, 42.26], [5.03, 5.2, 39.62], [7.45, 6.07, 39.62], [7.45, 6.04, 36.91], [5.01, 5.22, 36.98], [4.98, 5.14, 34.37], [7.45, 6.09, 34.21], [6.65, 8.68, 44.82], [1.0, 9.56, 45.16], [0.99, 9.56, 42.33], [6.65, 8.69, 42.26], [6.65, 8.69, 39.62], [1.0, 9.56, 39.62], [0.99, 9.57, 36.83], [6.65, 8.7, 36.95], [6.66, 8.68, 34.34], [1.01, 9.55, 34.08], [1.8, 6.94, 44.82], [4.23, 7.81, 45.16], [4.22, 7.82, 42.33], [1.8, 6.95, 42.26], [1.8, 6.94, 39.62], [4.22, 7.81, 39.62], [4.23, 7.78, 36.9], [1.79, 6.96, 36.85], [1.9, 6.8, 33.71], [4.2, 7.89, 34.25], [5.03, 13.91, 44.82], [7.46, 14.78, 45.16], [7.45, 14.78, 42.33], [5.03, 13.91, 42.26], [5.03, 13.91, 39.62], [7.45, 14.78, 39.62], [7.47, 14.74, 36.84], [5.03, 13.92, 36.99], [5.05, 13.87, 34.43], [7.45, 14.81, 34.08], [0.19, 12.17, 44.82], [2.61, 13.04, 45.16], [2.61, 13.04, 42.33], [0.19, 12.17, 42.26], [0.19, 12.17, 39.62], [2.61, 13.04, 39.62], [2.61, 13.05, 36.85], [0.2, 12.16, 37.0], [0.19, 12.19, 34.43], [2.62, 13.04, 34.07], [3.42, 10.43, 44.82], [5.84, 11.3, 45.16], [5.84, 11.3, 42.33], [3.42, 10.43, 42.26], [3.42, 10.43, 39.62], [5.84, 11.3, 39.62], [5.84, 11.34, 36.83], [3.43, 10.42, 37.0], [3.41, 10.48, 34.44], [5.85, 11.28, 34.06], [6.65, -0.03, 44.82], [1.0, 0.85, 45.16], [0.99, 0.85, 42.33], [6.65, -0.02, 42.26], [6.65, -0.02, 39.62], [1.0, 0.85, 39.62], [0.99, 0.86, 36.94], [6.65, -0.02, 36.89], [6.64, 0.07, 34.1], [1.13, 0.8, 34.31], [1.8, 15.65, 44.82], [4.23, 16.53, 45.16], [4.22, 16.53, 42.33], [1.8, 15.66, 42.26], [1.8, 15.65, 39.62], [4.22, 16.53, 39.62], [4.23, 16.49, 36.88], [1.79, 15.66, 37.01], [1.82, 15.59, 34.46], [4.22, 16.48, 34.16], [0.19, 3.46, 44.82], [2.61, 4.33, 45.16], [2.61, 4.33, 42.33], [0.19, 3.46, 42.26], [0.19, 3.46, 39.62], [2.61, 4.33, 39.62], [2.6, 4.33, 36.91], [0.19, 3.44, 37.02], [0.14, 3.51, 34.45], [2.58, 4.18, 34.23], [3.42, 1.72, 44.82], [5.84, 2.59, 45.16], [5.84, 2.59, 42.33], [3.42, 1.72, 42.26], [3.42, 1.72, 39.62], [5.84, 2.59, 39.62], [5.82, 2.65, 36.98], [3.42, 1.7, 36.95], [3.51, 1.6, 33.19], [5.72, 2.58, 34.42]], "largest_force_eV_per_A": 0.058}, "notes_on_the_results": {"warnings": ["Alone, the slab of CaIn₂P₂ has states deep in its gap, as a face that isn't fully reconstructed does. Its bare levels, the dipole and the work may therefore be far from a real surface's, and so may the line-up where the crystals hardly bond.", "The Fermi level has reached r²SCAN's own valence band, whose carriers hold it back, so the barriers are less sure. The edges are read just behind the relaxed atoms.", "A negative barrier's size isn't reliable, since the edges were corrected after the charge had settled, and the k-mesh misses the band's extremum. It means that there is little or no barrier, and that the other is about the gap.", "The joined cell has rearranged, moving an atom of In in CaIn₂P₂ by 1.4 Å, and another search could end elsewhere."]}, "run_times": ["structure search with the learned potential PET-MAD and D3 (240 atoms): 497 s on 16 vCPUs (AMD EPYC).", "r²SCAN+rVV10 potentials and edges of a bulk crystal in our DFT code (10 atoms): 14 s on 16 vCPUs (Intel Xeon).", "HSE06 band edges of a bulk crystal in our DFT code (10 atoms): 13 s on 16 vCPUs (Intel Xeon).", "r²SCAN+rVV10 relaxation of a slab in our DFT code (240 atoms): 4,917 s on 60 vCPUs (Intel Xeon).", "r²SCAN+rVV10 single point of a slab in our DFT code (240 atoms): 1,615 s on 60 vCPUs (AMD EPYC).", "r²SCAN+rVV10 relaxation of a slab in our DFT code (140 atoms): 234 s on 16 vCPUs (AMD EPYC).", "r²SCAN+rVV10 single point of a slab in our DFT code (140 atoms): 127 s on 16 vCPUs (AMD EPYC).", "r²SCAN+rVV10 relaxation of a slab in our DFT code (100 atoms): 279 s on 16 vCPUs (AMD EPYC).", "r²SCAN+rVV10 single point of a slab in our DFT code (100 atoms): 308 s on 16 vCPUs (AMD EPYC)."]}